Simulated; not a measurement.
{"formula": "Rb2CaSi4O10", "space_group": "P-1", "property": "effective masses", "method": {"name": "r²SCAN without spin–orbit coupling or phonons, as the bare bands' conductivity masses, averaged over each edge's carriers at 300 K", "program": "The DFT code and BoltzTraP2 26.3.1", "known_error": "We have no test on bands as narrow as its holes', whose masses depend strongly on the functional, and whose real carriers often hop as small polarons, while in our tests the electrons' masses of 12 semiconductors were 8% off HSE06's."}, "notes": ["A carrier's mass is the harmonic mean over directions.", "The distance to the next band is the least at one k-point, among the states within 0.1 eV of the edge.", "Values are capped at 50 mₑ. A heavier mass is only rough, and the interpolation's noise can make it far too light.", "Coordinates of k are in the reciprocal axes of the conventional cell.", "The remaining notes are on the crystal's structure and ground state.", "The gap in r²SCAN is typically 20 to 30% too narrow, by our tests."], "structure": {"cell": {"a": 7.138, "b": 8.611, "c": 10.363, "alpha": 106.23, "beta": 100.26, "gamma": 110.84}, "sites": [["Rb", "2i", 0.1541, 0.3214, 0.4944], ["Rb", "2i", 0.2078, 0.656, 0.924], ["Ca", "2i", 0.2471, 0.1963, 0.0908], ["Si", "2i", 0.123, 0.8875, 0.2431], ["Si", "2i", 0.2978, 0.6246, 0.3076], ["Si", "2i", 0.3096, 0.1396, 0.7512], ["Si", "2i", 0.4273, 0.822, 0.6366], ["O", "2i", 0.0706, 0.1245, 0.6892], ["O", "2i", 0.0812, 0.9133, 0.096], ["O", "2i", 0.1547, 0.7036, 0.2257], ["O", "2i", 0.193, 0.414, 0.2342], ["O", "2i", 0.2947, 0.9418, 0.6674], ["O", "2i", 0.2984, 0.6814, 0.4725], ["O", "2i", 0.3357, 0.0531, 0.3632], ["O", "2i", 0.3866, 0.2026, 0.9167], ["O", "2i", 0.4381, 0.7195, 0.7402], ["O", "2i", 0.4591, 0.2797, 0.6921]], "relaxed_in": "r²SCAN", "starting_structure": "a guess, made by putting other elements into another crystal's structure, and relaxing or resizing it with learned potentials"}, "values": {"electron_mass_mₑ": 0.51, "electron_masses_by_direction_mₑ": {"at 19° from b": 0.48, "at 29° from [10−1]": 0.5, "at 14° from [101]": 0.54}, "electron_density_of_states_mass_mₑ": 0.5, "effective_density_of_conduction_states_at_300_K_per_cm3": 9e+18, "conduction_bottom_at": "Γ", "distance_to_the_next_conduction_band_eV": 1.53, "hole_mass_mₑ": 11, "hole_masses_by_direction_mₑ": {"at 18° from b": 5.5, "at 2° from c": 13, "normal to the bc plane": "over 50"}, "hole_density_of_states_mass_mₑ": 11, "effective_density_of_valence_states_at_300_K_per_cm3": 9.1e+20, "valence_top_at": "near k = (0.22, −0.5, 0.5)", "distance_to_the_next_valence_band_eV": 0.01}, "ground_state": {"method": "r²SCAN", "program": "dft", "energy_above_hull_meV_per_atom": 0, "magnetic_order": "none"}, "notes_on_the_results": {"notes": ["Holes, whose edge lies at a point near k = (0.22, −0.5, 0.5): 5.51 mₑ at 18° from b, 13.2 at 2° from c and 190 normal to the bc plane, with a harmonic mean of 11.4. Their density-of-states mass, with all bands and valleys, is 10.9 mₑ. At the edge's own wavevector, the next band lies 0.13 eV lower. Among the states within 0.1 eV of the edge, that vertical distance falls to about 0.01 eV."]}, "run_times": {"this_property": ["r²SCAN single point with band energies, 6 runs (34 atoms, 24 k-points): from 11 s (bands at 1 k-point) to 74 s (bands at 294 k-points) on 16 vCPUs (Intel Xeon), summing to 4.8 min.", "BoltzTraP2, band interpolation and Boltzmann transport (34 atoms, 9 bands, 577 irreducible k-points): 5 s on 4 vCPUs (AMD EPYC).", "Together these used 78 vCPU-minutes."]}}